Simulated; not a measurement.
{"material": "amorphous Al₄₇Si₃₇Y₁₆ oxynitride with 5% N", "family": "silicate, aluminate and oxynitride glasses", "design": {"Al": 47, "Mg": 0, "Sr": 0, "La": 0, "Y": 16, "Sc": 0, "Ta": 0, "Ti": 0, "nitrogen": 5}, "nominal_atomic_percent": {"Al": 17.78, "Si": 13.99, "Y": 6.05, "O": 59.07, "N": 3.11}, "method": "One small cell of this glass, which a learned potential quenched from the melt. r²SCAN in the DFT code relaxed the atoms without spin, in a cell whose volume the potential had set, and HSE06 was run on the result. A gap lies between a cell's highest filled and lowest empty levels at Γ, so tail and defect states count. The formation energy is from the elements' crystals and O₂ and N₂ molecules, with no correction. The quench is many orders of magnitude faster than any real melt's, and the glass has no hydrogen or pores, so a deposited film may be denser or lighter. This composition may crystallise, unmix or lose nitrogen when it is really melted.", "check_against_measurements": "None of these values has been checked against measurements.", "atoms_in_the_cell": {"Al": 14, "N": 3, "O": 48, "Si": 12, "Y": 5}, "shows_crystalline_order": false, "formation_energy_ev_per_atom": -3.022, "r2scan_gap_ev": 4.149, "hse06_gap_ev": 5.142, "relaxation": {"converged": true, "steps": 6, "energy_change_ev": -0.07, "largest_force_left_ev_per_angstrom": 0.042}, "structure_from_the_learned_potential": {"cubic_cell_side_angstrom": 10.219, "positions_angstrom": {"Al": [[3.922, 6.535, 1.457], [5.017, 2.341, 6.621], [6.677, 2.14, 2.291], [9.812, 6.015, 1.845], [7.067, 0.496, 4.668], [6.674, 4.771, 1.893], [6.291, 0.962, 8.996], [10.124, 0.665, 6.113], [0.185, 0.535, 3.468], [0.274, 7.516, 4.852], [9.207, 4.337, 7.229], [3.632, 3.53, 2.139], [5.657, 9.256, 6.64], [0.232, 8.171, 10.119]], "N": [[7.162, 8.279, 7.456], [5.829, 3.769, 5.782], [3.114, 2.41, 6.337]], "O": [[6.503, 6.395, 5.744], [5.903, 0.858, 6.123], [10.105, 4.373, 2.339], [1.117, 1.414, 4.768], [5.413, 6.138, 2.326], [9.649, 9.427, 6.981], [7.245, 4.864, 3.662], [6.537, 0.432, 2.885], [3.576, 0.949, 3.937], [0.724, 9.054, 4.034], [2.811, 3.373, 3.696], [0.794, 4.071, 7.446], [8.755, 7.373, 5.116], [3.996, 8.283, 6.792], [3.937, 5.754, 6.124], [1.786, 10.163, 2.256], [8.044, 6.209, 1.618], [4.645, 7.276, 10.218], [7.918, 3.146, 1.545], [1.497, 9.319, 9.583], [8.894, 8.389, 9.371], [5.402, 3.347, 2.137], [3.082, 1.931, 1.424], [2.418, 2.747, 8.968], [8.773, 6.055, 7.349], [2.677, 7.664, 2.098], [8.094, 3.738, 8.45], [0.117, 3.149, 0.104], [4.343, 9.828, 1.666], [7.891, 0.508, 8.506], [6.296, 0.977, 0.562], [5.158, 9.968, 8.408], [0.702, 1.487, 7.434], [0.398, 6.409, 0.258], [8.963, 0.53, 4.713], [6.45, 4.766, 0.049], [3.151, 4.923, 1.128], [0.012, 8.66, 1.552], [7.155, 2.284, 4.056], [0.457, 6.847, 3.184], [6.718, 8.532, 1.397], [1.655, 7.137, 5.801], [6.421, 9.003, 4.912], [8.642, 3.74, 5.694], [5.72, 2.617, 8.445], [5.836, 5.275, 7.98], [10.006, 1.592, 2.087], [2.555, 6.655, 8.252]], "Si": [[2.97, 6.948, 6.686], [9.562, 3.099, 1.548], [2.65, 2.131, 4.707], [3.263, 0.603, 2.381], [5.457, 5.28, 6.373], [5.976, 9.919, 1.553], [6.574, 4.041, 8.819], [7.866, 7.058, 6.477], [7.27, 3.719, 4.829], [1.253, 8.312, 2.564], [1.801, 2.696, 7.449], [8.443, 9.279, 8.061]], "Y": [[6.931, 7.239, 3.515], [6.888, 7.053, 9.975], [1.698, 4.873, 9.558], [3.516, 8.61, 9.034], [1.278, 1.281, 0.053]]}}, "structure_relaxed_by_dft": {"cubic_cell_side_angstrom": 10.219, "positions_angstrom": {"Al": [[3.914, 6.542, 1.459], [5.031, 2.344, 6.602], [6.694, 2.152, 2.317], [9.804, 5.995, 1.851], [7.066, 0.494, 4.659], [6.67, 4.775, 1.894], [6.268, 0.964, 8.987], [10.128, 0.653, 6.11], [0.189, 0.531, 3.473], [0.284, 7.484, 4.826], [9.211, 4.341, 7.238], [3.63, 3.537, 2.144], [5.656, 9.243, 6.615], [0.223, 8.185, 10.127]], "N": [[7.163, 8.289, 7.436], [5.848, 3.768, 5.78], [3.116, 2.422, 6.345]], "O": [[6.525, 6.376, 5.746], [5.912, 0.856, 6.113], [10.088, 4.367, 2.358], [1.125, 1.415, 4.768], [5.403, 6.14, 2.329], [9.655, 9.439, 7.009], [7.257, 4.862, 3.653], [6.573, 0.45, 2.873], [3.594, 0.973, 3.942], [0.735, 9.049, 4.036], [2.801, 3.387, 3.697], [0.802, 4.077, 7.47], [8.77, 7.35, 5.125], [4.008, 8.259, 6.776], [3.944, 5.729, 6.111], [1.802, 10.146, 2.258], [8.037, 6.204, 1.604], [4.631, 7.279, 10.216], [7.925, 3.139, 1.541], [1.493, 9.323, 9.587], [8.881, 8.392, 9.375], [5.409, 3.351, 2.167], [3.085, 1.925, 1.439], [2.406, 2.731, 8.971], [8.771, 6.058, 7.384], [2.643, 7.657, 2.059], [8.083, 3.73, 8.445], [0.133, 3.15, 0.126], [4.361, 9.831, 1.716], [7.87, 0.505, 8.51], [6.266, 0.972, 0.549], [5.129, 9.984, 8.385], [0.683, 1.503, 7.422], [0.392, 6.415, 0.267], [8.973, 0.502, 4.71], [6.437, 4.764, 0.052], [3.151, 4.92, 1.119], [10.209, 8.703, 1.552], [7.19, 2.292, 4.073], [0.456, 6.858, 3.153], [6.703, 8.538, 1.409], [1.662, 7.116, 5.788], [6.406, 9.001, 4.878], [8.658, 3.776, 5.693], [5.71, 2.616, 8.428], [5.828, 5.282, 7.984], [10.018, 1.595, 2.097], [2.566, 6.641, 8.232]], "Si": [[2.985, 6.929, 6.665], [9.569, 3.095, 1.561], [2.654, 2.147, 4.71], [3.27, 0.6, 2.398], [5.468, 5.276, 6.372], [5.983, 9.933, 1.558], [6.566, 4.041, 8.815], [7.878, 7.05, 6.488], [7.292, 3.733, 4.834], [1.24, 8.334, 2.546], [1.792, 2.692, 7.456], [8.434, 9.28, 8.065]], "Y": [[6.926, 7.227, 3.519], [6.858, 7.054, 9.97], [1.692, 4.88, 9.557], [3.498, 8.604, 9.011], [1.272, 1.273, 0.082]]}}, "run_times": ["a learned potential's quench at 7 K/ps in LAMMPS, 4 melts to a run, 4 runs (399 to 402 atoms): 3,874 to 4,392 s each on 4 vCPUs (AMD EPYC).", "a learned potential's quench of 6 small cells in LAMMPS (79 atoms): 276 s on 4 vCPUs (AMD EPYC).", "r²SCAN relaxation, 6 runs (79 to 82 atoms): 23 to 48 s each on 16 vCPUs (AMD EPYC).", "r²SCAN single point, 6 runs (79 to 82 atoms): 6 to 8 s each on 16 vCPUs (AMD EPYC, Intel Xeon).", "HSE06 single point, 6 runs (79 to 82 atoms): 12 to 24 s each on 16 vCPUs (AMD EPYC, Intel Xeon)."]}